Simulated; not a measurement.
{"title": "Diffusion of Os through TiSi₂, as an interstitial", "series": ["Guests in TiSi₂, between the sites", "Os in silicides, between the sites"], "method": "Plane-wave PAW DFT in our DFT code, in a neutral periodic cell of the ideal crystal, of fixed size, at 0 K, with no zero-point energy or spin–orbit coupling. The learned potential PET-OMat-S 1.0 proposed starting structures, and gives none of the values. r²SCAN relaxed them with quicker settings: a 2×2×2 k-mesh, a smearing of 0.2 eV, coarser grids, larger cores for a host's late metals, and plane waves that fade out around 390 eV. r²SCAN's energies are single points at those structures, on a 6×6×5 mesh (interpolated from a coarser one) with that cutoff at 570 eV and a search for lower electronic and magnetic states, and are extrapolated from a smearing of 0.1 eV to none. PBEsol, RPBE and optB86b-vdW gave single points on the coarse mesh, with spin only where r²SCAN has moments and with those structures stretched to each one's own lattice, and take r²SCAN's correction for the mesh.", "search": "The potential found 14 forms and tried 65 paths between them. r²SCAN then made 25 relaxations, screened the saddles that could matter by single points, and made 14 climbing-image elastic bands, from bent starts. No saddle's vibrations were calculated. The search lets the guest push out a host atom that stays near, but adds no other defect to the ideal crystal. This is diffusion through the perfect lattice, while in a real film grain boundaries are often much faster.", "definitions": "The migration barrier is the highest saddle of the lowest path found on which the guest can travel without end, over the defect's lowest form. The highest saddle over the guest's own element is the solution energy plus the barrier. The guest comes from hexagonal close-packed Os. A relaxation volume is by how much the defect would swell the crystal at a fixed shape (which the bulk modulus also assumes), and directions are on the conventional cell's three axes.", "known_errors": "Interstitials' barriers in compounds haven't been checked against measurements. In tests, a final mesh 1.6 times as dense moved 9 barriers by 0.01 eV on average (0.4% of their size, and 0.03 eV at most), and 21 vacancies' formation energies by 0.03 eV on average (1.4% of their size, and 0.13 eV at most). Cells of twice the size moved 14 barriers by 0.09 eV on average (3.0% of their size, and 0.39 eV at most), and 12 vacancies' formation energies by 0.07 eV on average (2.3% of their size, and 0.29 eV at most). VASP in our DFT code's place moved 7 barriers by 0.01 eV on average (0.3% of their size, and 0.02 eV at most), and 4 vacancies' formation energies by 0.01 eV on average (0.3% of their size, and 0.02 eV at most). The search can miss a lower path or form. Of 53 routes that a test searched again, twice as hard and with other potentials, 4 ended with a saddle or a resting form over 0.1 eV lower, and 2 with one that much higher, by up to 23% of the barrier. ", "host": {"name": "TiSi₂", "structure": "the C54 phase", "space_group": "Fddd (70)", "r²SCAN lattice constants, Å": [4.779, 8.227, 8.523], "r²SCAN bulk modulus, GPa": 151, "supercell": "96 sites, at least 11.85 Å from their images", "formation energy, eV per atom": {"r²SCAN": -0.53, "PBEsol": -0.67, "RPBE": -0.52, "optB86b-vdW": -0.55}, "r²SCAN mean Bader charges, e": {"Ti": 1.25, "Si": -0.62}, "r²SCAN chemical potentials, in eV from the pure elements'": {"Ti-rich": {"Ti": 0.0, "Si": -0.79}, "Si-rich": {"Ti": -1.59, "Si": 0.0}}}, "values": {"migration barrier, eV": {"r²SCAN": 0.5, "PBEsol": 0.49, "RPBE": 0.48, "optB86b-vdW": 0.45}, "solution energy, eV": {"r²SCAN": 2.71, "PBEsol": 3.1, "RPBE": 2.71, "optB86b-vdW": 2.84}, "highest saddle over the guest's own element, eV": {"r²SCAN": 3.2, "PBEsol": 3.59, "RPBE": 3.19, "optB86b-vdW": 3.29}, "directions": "That barrier is for travel along [1 1 0] or any equivalent.", "migration barrier in all three dimensions, eV": {"r²SCAN": 0.64, "PBEsol": 0.61, "RPBE": 0.56, "optB86b-vdW": 0.56}, "agreement": "r²SCAN, PBEsol, RPBE and optB86b-vdW put the migration barrier from 0.45 to 0.50 eV, a spread of 10% of r²SCAN's value."}, "rates": {"about": "Each is log₁₀ of a rate in s⁻¹, as ν exp(−E/kT) with that functional's energy. ν is 3 THz, the frequency in a sine-shaped well of the limiting hop's r²SCAN height, length and mass. That leaves out the entropy and the number of equivalent hops, which can add two or more decades, and an error of 0.1 eV is 0.75 decades at 400 °C.", "one interstitial's passages over the highest saddle": {"100 °C": {"r²SCAN": 5.8, "PBEsol": 5.8, "RPBE": 6.0, "optB86b-vdW": 6.4}, "400 °C": {"r²SCAN": 8.8, "PBEsol": 8.8, "RPBE": 8.9, "optB86b-vdW": 9.1}, "800 °C": {"r²SCAN": 10.1, "PBEsol": 10.2, "RPBE": 10.2, "optB86b-vdW": 10.4}}}, "the lowest form, in r²SCAN": {"form": "The guest lies off the sites, 1.36 Å from the nearest. Empty or shared site: Si (1.4 Å from the guest). An atom of Si (2.3 Å from the guest) lies off the sites, 2.26 Å from an atom of Si.", "guest's nearest atoms' distances, Å": {"Si": [2.23, 2.27, 2.3, 2.32], "Ti": [2.58, 2.61, 2.66, 2.79]}, "guest's Bader charge, e": -2.76, "guest's Bader volume, Å³": 23.1, "guest's moment, μB": 0.0, "relaxation volume, Å³": 27.4, "atoms around the guest (x y z from it, Å)": "Si 1.90 0.66 0.95; Si -1.90 -0.16 1.23; Si 0.25 -1.52 -1.70; Si 0.08 1.62 -1.65; Ti 1.42 -2.06 0.61; Ti -1.08 2.29 0.63; Ti -2.21 0.04 -1.49; Ti 0.17 0.10 2.78; Ti 2.51 0.08 -1.51"}, "the highest saddle, in r²SCAN": {"on a hop in which": "the guest moves 1.14 Å", "guest's nearest atoms' distances, Å": {"Si": [2.3, 2.31, 2.42, 2.47, 2.81], "Ti": [2.51, 2.52, 2.96]}, "guest's moment, μB": 0.0, "relaxation volume, Å³": 23.2, "atoms around the guest (x y z from it, Å)": "Si 1.65 0.48 1.53; Si -1.02 -1.13 -1.73; Si -1.74 1.44 0.87; Si -0.42 1.98 -1.42; Ti -1.82 -1.52 0.83; Ti 1.99 0.74 -1.36; Si 0.66 -2.62 0.79; Ti 0.73 2.76 0.78; Ti -0.49 0.62 2.95; Si 1.86 -2.18 -1.34; Ti -2.87 0.61 -1.33; Ti 3.09 -1.44 0.78"}, "path": {"about": "Energies here are r²SCAN's with the quicker settings, over form A, which is the lowest with the final ones. These hops can be repeated without end, and each round advances the guest by 2.38 Å along [1 1 0] on average.", "forms": {"A": {"energy, eV": 0.0, "form": "The guest lies off the sites, 1.36 Å from the nearest. Empty or shared site: Si (1.4 Å from the guest). An atom of Si (2.3 Å from the guest) lies off the sites, 2.26 Å from an atom of Si."}, "B": {"energy, eV": 0.24, "form": "The guest lies off the sites, 1.26 Å from the nearest. Empty or shared sites: Si (1.3 Å from the guest), Si (1.3 Å from the guest). An atom of Si (2.3 Å from the guest) lies off the sites, 2.26 Å from an atom of Si. An atom of Si (2.3 Å from the guest) lies off the sites, 2.26 Å from an atom of Si."}}, "hops": [{"from": "A", "to": "B", "in which": "the guest moves 1.14 Å", "top, eV": 0.47}, {"from": "B", "to": "A", "in which": "the guest moves 1.14 Å", "top, eV": 0.47}, {"from": "A", "to": "A", "in which": "an atom of Si moves 0.54 Å and an atom of Si moves 0.54 Å", "top, eV": 0.01}]}, "run_times": ["r²SCAN relaxation of the perfect supercell, in our DFT code (96 atoms): 31 s on 16 vCPUs (AMD EPYC).", "r²SCAN single points at the full cutoff, on the fine mesh with a search for lower electronic states, and on the coarse mesh, in our DFT code (96 atoms): 706 s on 16 vCPUs (AMD EPYC).", "single points in PBEsol, RPBE, optB86b-vdW, in our DFT code (96 atoms): 166 s on 8 vCPUs (Intel Xeon).", "relaxations of a reference crystal or molecule in each functional, in our DFT code, 8 runs (2 to 8 atoms): 11 to 185 s each on 8 vCPUs (AMD EPYC, Intel Xeon).", "a search for forms and paths with the learned potential PET-OMat-S 1.0, which only proposes structures (97 atoms): 933 s on 8 vCPUs (AMD EPYC).", "a stretch of the search for the lowest path, which is many r²SCAN relaxations and elastic bands, in our DFT code (97 atoms): 262 s on one H100.", "r²SCAN single points at the full cutoff, on the fine mesh with a search for lower electronic states, and on the coarse mesh, in our DFT code, 4 runs (97 atoms): 29 to 31 s each on one H100.", "single points in PBEsol, RPBE, optB86b-vdW, in our DFT code (97 atoms): 20 s on one H100."]}